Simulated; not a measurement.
{"material": "perovskite BaTiO₃ with 4 Sn for Ti in 8 formula units, with its cations in a quasi-random order, stress-free", "wanted": "its energy against competing phases", "series": ["perovskite BaTiO₃ with 4 M for Ti in 8 formula units, with its cations in a quasi-random order, stress-free: M changes", "perovskite ATiO₃ with 4 Sn for Ti in 8 formula units, with its cations in a quasi-random order, stress-free: A changes", "perovskite BaTiO₃ with n times 1 Sn for Ti, with its cations in a quasi-random order, stress-free: the share changes", "perovskite BaMO₃ with 4 Sn for M in 8 formula units, with its cations in a quasi-random order, stress-free: M changes"], "method": "Plane-wave PAW DFT in VASP 6.6.1 (a patched build, r10), at 0 K and without spin, in a neutral periodic cell, Ba₈Ti₄Sn₄O₂₄. It has a cutoff of 600 eV, mostly the GW potentials, a correction for Pulay stress, and 8 k-points, moved a quarter of a step off Γ. Its cations' order is the one in that cell whose pair correlations are nearest to a random alloy's. The learned potential PET-MAD searched for distortions from 34 shaken starts, and PBEsol relaxed its lowest minimum. As the cell repeats, its added Sn atoms form an endless network of sites under 4 Å apart. Each functional relaxed the atoms and the lattice itself, and went on downhill wherever a vibration at Γ was unstable, alone or with a strain, whose stiffness was taken from the learned potential. So only distortions with this cell's period were tried. Each other phase has its own search and relaxations, in a cell and on a k-mesh of its own. HSE06's energies are for the r²SCAN+rVV10 structures, as PBEsol's on a fine k-mesh plus the hybrid's change from it on a coarse one.", "definitions": "A formula unit is that of the undoped host, BaTiO₃, with its share of any added or missing atoms. Energies have no zero-point or thermal part, and no surfaces. A cell's framework is the bonds of the cations on Ti's sites, up to 1.3 times each one's mean length. The cell counts as its phase while it keeps most of the ideal framework's bonds, gains few others, and keeps roughly its shape, so it may be tilted, distorted, or rebuilt around a dopant. Coordinations are Hoppe's effective ones. Other compounds of these elements, which weren't tried, may lie lower.", "known_errors": ["These energies have no check against measurements for such oxides.", "In four cases, finer k-meshes moved these energies by up to 1.5 meV per formula unit (6% of that difference), and HSE06's by up to 4 meV (1% of that one).", "A doped cell is one arrangement, and not an average over them. So the arrangement, and the cell's shape, can decide the sign of a change, and of a trend with the share.", "The learned potential slightly favours polar forms. Of the first 135 cells that were searched again from another seed, two ended lower, by 1 and 4 meV per formula unit. "], "a_formula_unit_could_split_into": {"perovskite BaTiO₃": 0.5, "perovskite BaSnO₃": 0.5}, "its energy over the compounds into which it could split, in meV per formula unit": {"r²SCAN+rVV10": -4.0, "PBEsol": -4.1, "LDA": -3.1, "HSE06": -0.9, "methods_agree_on_the_sign": "too close to tell"}, "each_phase_in_r²SCAN+rVV10": {"perovskite": {"space_group": "Cc", "a_b_c_A": [4.066, 4.066, 4.061], "volume_per_formula_unit_A3": 67.14, "mean_bond_A_and_coordination": {"Ba": [2.873, 12.0], "Ti": [1.952, 5.2], "Sn": [2.058, 6.0]}, "framework's_bonds": {"ideal": 48, "lost": 0, "new": 0}, "largest_shift_from_an_ideal_site_A": 0.16, "HSE06_gap_eV": 4.34}, "perovskite BaTiO₃": {"space_group": "R3m", "a_b_c_A": [4.005, 4.005, 4.007], "volume_per_formula_unit_A3": 64.27, "mean_bond_A_and_coordination": {"Ba": [2.829, 11.9], "Ti": [1.952, 5.1]}, "framework's_bonds": {"ideal": 24, "lost": 0, "new": 0}, "largest_shift_from_an_ideal_site_A": 0.19, "HSE06_gap_eV": 3.87}, "perovskite BaSnO₃": {"space_group": "Pm-3m", "a_b_c_A": [4.121, 4.121, 4.121], "volume_per_formula_unit_A3": 69.98, "mean_bond_A_and_coordination": {"Ba": [2.914, 12.0], "Sn": [2.06, 6.0]}, "framework's_bonds": {"ideal": 24, "lost": 0, "new": 0}, "largest_shift_from_an_ideal_site_A": 0.0, "HSE06_gap_eV": 2.63}}, "run_times": ["a search with the learned potential PET-MAD, 3 runs (20 to 40 atoms): 73 to 107 s each on 16 vCPUs (AMD EPYC).", "PBEsol relaxation in VASP, 2 runs (40 atoms): 378 to 433 s each on 32 vCPUs (AMD EPYC).", "PBEsol forces on displaced atoms in VASP, 7 runs (40 atoms): 1,344 to 3,039 s each on 32 vCPUs (AMD EPYC, Intel Xeon).", "r²SCAN+rVV10 relaxation in VASP (40 atoms): 1,996 s on 32 vCPUs (Intel Xeon).", "PBEsol permittivity and Born charges by perturbation theory in VASP, 2 runs (40 atoms): 1,779 to 3,010 s each on 32 vCPUs (AMD EPYC).", "r²SCAN+rVV10 forces on displaced atoms in VASP, 6 runs (40 atoms): 1,030 to 1,864 s each on 32 vCPUs (AMD EPYC).", "r²SCAN+rVV10 relaxation under constant forces in VASP, 2 runs (40 atoms): 1,536 to 2,394 s each on 32 vCPUs (AMD EPYC, Intel Xeon).", "r²SCAN+rVV10 levels on a fine mesh in VASP (40 atoms): 1,031 s on 32 vCPUs (Intel Xeon).", "PBEsol relaxation under constant forces in VASP, 2 runs (40 atoms): 339 to 531 s each on 32 vCPUs (AMD EPYC).", "PBEsol levels on a fine mesh in VASP, 2 runs (40 atoms): 796 to 827 s each on 32 vCPUs (AMD EPYC).", "LDA relaxation in VASP (40 atoms): 249 s on 32 vCPUs (Intel Xeon).", "LDA forces on displaced atoms in VASP, 4 runs (40 atoms): 206 to 1,252 s each on 32 vCPUs (AMD EPYC, Intel Xeon).", "LDA permittivity and Born charges by perturbation theory in VASP (40 atoms): 3,050 s on 32 vCPUs (Intel Xeon).", "LDA relaxation under constant forces in VASP, 2 runs (40 atoms): 343 to 443 s each on 32 vCPUs (AMD EPYC, Intel Xeon).", "LDA levels on a fine mesh in VASP (40 atoms): 744 s on 32 vCPUs (AMD EPYC).", "HSE06 single point in VASP, 3 runs (20 to 40 atoms): 410 to 1,048 s each on 32 vCPUs (AMD EPYC).", "dielectric-dependent hybrid single point in VASP (40 atoms): 828 s on 32 vCPUs (AMD EPYC).", "PBEsol relaxation in VASP, 7 runs (20 atoms): 140 to 409 s each on 16 vCPUs (AMD EPYC, Intel Xeon).", "PBEsol forces on displaced atoms in VASP, 4 runs (20 atoms): 578 to 845 s each on 16 vCPUs (AMD EPYC).", "r²SCAN+rVV10 relaxation in VASP, 2 runs (20 atoms): 628 to 1,662 s each on 16 vCPUs (AMD EPYC).", "PBEsol permittivity and Born charges by perturbation theory in VASP, 2 runs (20 atoms): 1,086 to 1,120 s each on 16 vCPUs (AMD EPYC, Intel Xeon).", "r²SCAN+rVV10 forces on displaced atoms in VASP, 4 runs (20 atoms): 716 to 1,218 s each on 16 vCPUs (AMD EPYC).", "LDA relaxation in VASP, 2 runs (20 atoms): 174 to 349 s each on 16 vCPUs (AMD EPYC, Intel Xeon).", "LDA forces on displaced atoms in VASP, 2 runs (20 atoms): 438 to 547 s each on 16 vCPUs (AMD EPYC).", "PBEsol levels on a fine mesh in VASP, 2 runs (20 atoms): 127 to 291 s each on 16 vCPUs (AMD EPYC, Intel Xeon)."]}